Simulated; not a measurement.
{"material": "P-42₁m BaTe₃(100) on P6₃/mmc SrIn₂P₂(10-10)", "family": "junctions of semiconductors and insulators", "design": {"substrate": "SrIn2P2", "film": "BaTe3", "fit": 1}, "method": "One abrupt interface between two stoichiometric slabs in vacuum, at 0 K, with the film strained to the substrate. Indices are on the axes of each space group's standard setting. Each crystal was relaxed beforehand in r²SCAN+rVV10 in VASP. The learned potential PET-MAD ranked its faces and endings, and with D3 chose the arrangement, and but for magnetic metals and some other magnets set the film's thinning and inner displacements and each slab's far face, which DFT holds as they are. r²SCAN+rVV10 in our DFT code (PAW, 480 eV, dipole correction) relaxed up to 6 Å on each side of the interface, and the same atoms of each slab alone, for up to three pairs of endings. The values are those of the pair with the highest work of separation less the cost of its two cuts, which is the potential's less what the bare slabs gain in DFT. Band edges are those of the unstrained bulk crystals in HSE06, plus any spin–orbit shift from r²SCAN in VASP, lined up by the atoms' potentials in each slab's middle, and followed to the interface along any field there.", "check_against_measurements": {"summary": "The valence offsets were compared with published measurements on 103 pairs, whatever face was measured, and the conduction offsets on 40, many of them derived from measured gaps. They were 0.91 and 0.93 eV off (root mean square). Half of the valence offsets were within 0.38 eV, but 19 missed by over 1 eV, and the worst by 3.9 eV. Sorted afterwards, those with a face that is said to be made neutral by a partly filled plane, or with a warning of a field, did no better than predicting no change, and those with a gap of over 6 eV were about 1.2 eV off. The work and the dipole are unchecked. About a fifth of the library was added after this comparison: most of its magnets, ordered alloys and semimetals, every crystal of over 24 atoms, and those with Pr, Nd or a noble gas.", "properties": {"valence offset": {"bar": "missed, with a mean error in a change of 0.92 eV, against a bar of 0.35 and 1.76 for predicting no change", "least_change_taken_as_resolved": "0.95 eV"}, "conduction offset": {"bar": "missed, with a mean error in a change of 0.70 eV, against a bar of 0.35 and 1.42 for predicting no change", "least_change_taken_as_resolved": "0.95 eV"}}}, "warnings": ["Nothing tests how far the two crystals would react in time, or whether this interface could be grown. Other faces, endings or oxygen contents can give very different values."], "caution": "Some of these results are doubtful; see the notes after them.", "substrate": {"formula": "SrIn2P2", "space_group": "P6_3/mmc", "lattice_lengths_A": [4.108, 4.108, 17.88], "face": "(10-10)", "cells_in_the_ending": 1, "outer_planes_before_relaxing": "In₂, P₂ at 1.2 Å, Sr₂ at 2.4 Å", "on_the_relaxed_bare_face": "each element's outermost atom lies at a depth of 0.0 Å for In, 0.5 Å for P and 1.8 Å for Sr", "hse06_gap_eV": 1.0, "r2scan_rvv10_gap_without_spin_orbit_coupling_eV": 0.78, "spin_orbit_coupling_included": true, "bare_ionisation_energy_eV": 3.14, "bare_electron_affinity_eV": 2.14}, "film": {"formula": "BaTe3", "space_group": "P-42_1m", "lattice_lengths_A": [7.971, 7.971, 4.426], "face": "(100)", "cells_in_the_ending": 1, "outer_planes_before_relaxing": "Te, BaTe at 1.6 Å", "on_the_relaxed_bare_face": "each element's outermost atom lies at a depth of 0.0 Å for Te and 1.9 Å for Ba", "note": "The lattice lengths are the unstrained crystal's, and the bare levels the strained film's.", "hse06_gap_eV": 1.38, "r2scan_rvv10_gap_without_spin_orbit_coupling_eV": 1.07, "spin_orbit_coupling_included": true, "bare_ionisation_energy_eV": 5.67, "bare_electron_affinity_eV": 4.29}, "fit": "4 cells of BaTe₃(100) on 2 of SrIn₂P₂(10-10), with [010] along [1-210], in 146.9 Å² and 236 atoms; the film is strained by +3.1% and +1.0% in the plane and −2.0% along its normal", "values": {"valence_offset_eV": -1.41, "conduction_offset_eV": -1.03, "work_of_separation_J_per_m2": 0.38, "shortest_distance_across_A": 2.86, "interface_dipole_eV": 1.12, "alignment": "a broken gap (type III), with the lower conduction edge in BaTe₃ and the higher valence edge in SrIn₂P₂"}, "standard_errors": {"valence_offset_eV": 0.2, "conduction_offset_eV": 0.2, "interface_dipole_eV": 0.2}, "definitions": {"valence_offset_eV": "The film's valence edge less the substrate's.", "conduction_offset_eV": "The film's conduction edge less the substrate's.", "work_of_separation_J_per_m2": "The energy to part the interface into two relaxed slabs, with the film still strained.", "shortest_distance_across_A": "The shortest distance between an atom of the substrate and one of the film.", "interface_dipole_eV": "How far joining raises the film's levels against the substrate's, from where a common vacuum level puts them.", "standard_errors": "Rough allowances for tied endings, a field in a slab, charge in r²SCAN's bands or a semimetal's gap on the k-mesh. They aren't statistical, and leave out the method's own error."}, "search": ["the learned potential PET-MAD, with D3's dispersion, relaxed 32 placings, and has a work of separation of 0.45 J/m² for this one", "SrIn₂P₂ ends, before relaxing and in one cell of its face, in In₂, P₂ at 1.2 Å, Sr₂ at 2.4 Å", "BaTe₃ ends, before relaxing and in one cell of its face, in Te, BaTe at 1.6 Å"], "other_endings": [], "bonding": "shortest distance across 2.86 Å (Te–In, the film's atom first); contacts within 1.17 times their covalent radii and 0.7 Å of both atoms' shortest: Te–In 2.0 per nm² at 2.86–2.94 Å, Te–Sr 1.4 per nm² at 3.46–3.60 Å", "structure": {"cell_A": [[8.215, 0.0, 0.0], [0.0, 17.88, 0.0], [0.0, 0.0, 64.0]], "symbols": "In In P P Sr Sr In In P P In In P P Sr Sr In In P P In In P P Sr Sr In In P P In In P P Sr Sr In In P P In In P P Sr Sr In In P P In In P P Sr Sr In In P P In In P P Sr Sr P P In In In In P P Sr Sr In In P P In In P P Sr Sr In In P P In In P P Sr Sr In In P P In In P P Sr Sr In In P P In In P P Sr Sr In In P P In In P P Sr Sr In In P P In In P P Sr Sr P P In In Te Ba Te Te Te Ba Te Te Te Ba Te Te Te Ba Te Te Te Ba Te Te Te Ba Te Te Te Ba Te Te Te Ba Te Te Te Ba Te Te Te Ba Te Te Te Ba Te Te Te Ba Te Te Te Ba Te Te Te Ba Te Te Te Ba Te Te Te Ba Te Te Te Ba Te Te Te Ba Te Te Te Ba Te Te Te Ba Te Te Te Ba Te Te Te Ba Te Te Te Ba Te Te Te Ba Te Te", "substrate_atoms": 140, "positions_from_the_learned_potential_A": [[0.0, 14.8, 7.16], [8.21, 12.04, 7.18], [2.05, 10.72, 7.83], [2.06, 16.11, 7.81], [8.21, 0.21, 9.06], [8.21, 8.73, 9.06], [2.05, 14.82, 10.24], [2.05, 12.02, 10.25], [2.05, 7.0, 10.19], [2.05, 1.94, 10.19], [8.21, 3.09, 11.31], [8.21, 5.86, 11.31], [8.21, 10.88, 11.38], [8.22, 15.95, 11.38], [2.05, 0.07, 12.57], [2.05, 8.86, 12.57], [4.11, 14.8, 13.76], [4.11, 12.02, 13.76], [4.11, 6.99, 13.76], [4.11, 1.95, 13.76], [2.05, 3.08, 14.95], [2.05, 5.86, 14.95], [2.05, 10.89, 14.95], [2.05, 15.93, 14.95], [0.0, 0.0, 16.13], [0.0, 8.94, 16.13], [2.05, 14.8, 17.32], [2.05, 12.02, 17.32], [2.05, 6.99, 17.32], [2.05, 1.95, 17.32], [0.0, 3.08, 18.51], [0.0, 5.86, 18.51], [0.0, 10.89, 18.51], [0.0, 15.93, 18.51], [2.05, 0.0, 19.69], [2.05, 8.94, 19.69], [4.11, 14.8, 20.88], [4.11, 12.02, 20.88], [4.11, 6.99, 20.88], [4.11, 1.95, 20.88], [2.05, 3.08, 22.06], [2.05, 5.86, 22.06], [2.05, 10.89, 22.06], [2.05, 15.93, 22.06], [0.0, 0.0, 23.25], [0.0, 8.94, 23.25], [2.05, 14.8, 24.44], [2.05, 12.02, 24.44], [2.05, 6.99, 24.44], [2.05, 1.95, 24.44], [0.0, 3.08, 25.62], [0.0, 5.86, 25.62], [0.0, 10.89, 25.62], [0.0, 15.93, 25.62], [2.07, 17.82, 26.86], [2.08, 8.99, 26.86], [4.1, 14.81, 28.1], [4.11, 12.03, 28.09], [4.15, 6.99, 27.99], [4.13, 1.95, 27.99], [2.0, 3.09, 28.96], [2.03, 5.84, 28.95], [2.06, 10.9, 29.19], [2.04, 15.92, 29.19], [8.21, 17.63, 30.45], [0.02, 9.17, 30.39], [2.06, 7.06, 31.2], [1.96, 1.92, 31.25], [0.09, 3.14, 32.53], [0.17, 5.94, 32.46], [4.11, 14.8, 7.16], [4.11, 12.04, 7.18], [6.16, 10.72, 7.83], [6.16, 16.11, 7.81], [4.11, 0.21, 9.06], [4.11, 8.73, 9.06], [6.16, 14.82, 10.24], [6.16, 12.02, 10.25], [6.16, 7.0, 10.19], [6.16, 1.94, 10.19], [4.11, 3.09, 11.31], [4.11, 5.86, 11.31], [4.1, 10.88, 11.38], [4.11, 15.95, 11.38], [6.16, 0.07, 12.57], [6.16, 8.86, 12.57], [8.22, 14.8, 13.76], [8.22, 12.02, 13.76], [8.22, 6.99, 13.76], [8.22, 1.95, 13.76], [6.16, 3.08, 14.95], [6.16, 5.86, 14.95], [6.16, 10.89, 14.95], [6.16, 15.93, 14.95], [4.11, 0.0, 16.13], [4.11, 8.94, 16.13], [6.16, 14.8, 17.32], [6.16, 12.02, 17.32], [6.16, 6.99, 17.32], [6.16, 1.95, 17.32], [4.11, 3.08, 18.51], [4.11, 5.86, 18.51], [4.11, 10.89, 18.51], [4.11, 15.93, 18.51], [6.16, 0.0, 19.69], [6.16, 8.94, 19.69], [8.22, 14.8, 20.88], [8.22, 12.02, 20.88], [8.22, 6.99, 20.88], [8.22, 1.95, 20.88], [6.16, 3.08, 22.06], [6.16, 5.86, 22.06], [6.16, 10.89, 22.06], [6.16, 15.93, 22.06], [4.11, 0.0, 23.25], [4.11, 8.94, 23.25], [6.16, 14.8, 24.44], [6.16, 12.02, 24.44], [6.16, 6.99, 24.44], [6.16, 1.95, 24.44], [4.11, 3.08, 25.62], [4.11, 5.86, 25.62], [4.11, 10.89, 25.62], [4.11, 15.93, 25.62], [6.14, 17.81, 26.85], [6.14, 9.01, 26.85], [8.2, 14.8, 28.1], [8.21, 12.03, 28.1], [8.2, 7.04, 27.93], [8.17, 1.89, 27.93], [6.2, 3.06, 29.16], [6.21, 5.89, 29.18], [6.16, 10.9, 29.22], [6.14, 15.93, 29.22], [4.06, 17.53, 30.65], [4.09, 9.38, 30.75], [6.28, 7.18, 31.58], [6.25, 1.83, 31.56], [4.09, 3.09, 31.87], [4.16, 5.88, 31.98], [7.46, 8.51, 56.84], [1.25, 6.31, 54.88], [5.75, 10.2, 55.41], [3.94, 8.57, 53.86], [7.8, 8.55, 52.79], [5.38, 6.29, 51.26], [1.27, 6.87, 51.29], [2.91, 8.52, 49.71], [7.05, 8.54, 48.92], [1.27, 6.32, 47.36], [5.38, 10.22, 47.37], [3.74, 8.56, 45.81], [7.82, 8.55, 45.02], [5.38, 6.29, 43.45], [1.27, 6.87, 43.48], [2.91, 8.52, 41.9], [7.05, 8.54, 41.11], [1.27, 6.32, 39.55], [5.38, 10.22, 39.57], [3.65, 8.58, 38.05], [8.04, 8.63, 36.92], [5.48, 6.49, 36.05], [1.43, 7.0, 35.25], [3.43, 8.74, 34.08], [7.46, 12.98, 56.84], [1.25, 10.78, 54.88], [5.75, 14.67, 55.41], [3.94, 13.04, 53.86], [7.8, 13.02, 52.79], [5.38, 10.76, 51.26], [1.27, 11.34, 51.29], [2.91, 12.99, 49.71], [7.05, 13.01, 48.92], [1.27, 10.79, 47.36], [5.38, 14.69, 47.37], [3.74, 13.03, 45.81], [7.82, 13.02, 45.02], [5.38, 10.76, 43.45], [1.27, 11.34, 43.48], [2.91, 12.99, 41.9], [7.05, 13.01, 41.11], [1.27, 10.79, 39.55], [5.38, 14.69, 39.57], [3.66, 13.01, 38.07], [8.09, 13.0, 36.84], [5.34, 10.87, 36.01], [1.68, 11.36, 35.27], [3.51, 12.89, 33.8], [7.46, 17.45, 56.84], [1.25, 15.25, 54.88], [5.75, 1.26, 55.41], [3.94, 17.51, 53.86], [7.8, 17.49, 52.79], [5.38, 15.23, 51.26], [1.27, 15.81, 51.29], [2.91, 17.46, 49.71], [7.05, 17.48, 48.92], [1.27, 15.26, 47.36], [5.38, 1.28, 47.37], [3.74, 17.5, 45.81], [7.82, 17.49, 45.02], [5.38, 15.23, 43.45], [1.27, 15.81, 43.48], [2.91, 17.46, 41.9], [7.05, 17.48, 41.11], [1.27, 15.26, 39.55], [5.38, 1.28, 39.57], [3.66, 17.54, 38.01], [7.94, 17.13, 37.11], [5.23, 15.18, 35.95], [1.53, 15.74, 35.34], [3.39, 17.44, 33.99], [7.46, 4.04, 56.84], [1.25, 1.84, 54.88], [5.75, 5.73, 55.41], [3.94, 4.1, 53.86], [7.8, 4.08, 52.79], [5.38, 1.82, 51.26], [1.27, 2.4, 51.29], [2.91, 4.05, 49.71], [7.05, 4.07, 48.92], [1.27, 1.85, 47.36], [5.38, 5.75, 47.37], [3.74, 4.09, 45.81], [7.82, 4.08, 45.02], [5.38, 1.82, 43.45], [1.27, 2.4, 43.48], [2.91, 4.05, 41.9], [7.05, 4.07, 41.11], [1.27, 1.85, 39.55], [5.38, 5.75, 39.57], [3.66, 4.14, 37.97], [7.93, 4.13, 36.89], [5.5, 1.75, 35.91], [0.71, 2.21, 35.15], [3.65, 4.32, 34.4]], "relaxed_positions_A": [[0.0, 14.8, 7.16], [8.21, 12.04, 7.18], [2.05, 10.72, 7.83], [2.06, 16.11, 7.81], [8.21, 0.21, 9.06], [8.21, 8.73, 9.06], [2.05, 14.82, 10.24], [2.05, 12.02, 10.25], [2.05, 7.0, 10.19], [2.05, 1.94, 10.19], [8.21, 3.09, 11.31], [8.21, 5.86, 11.31], [8.21, 10.88, 11.38], [8.22, 15.95, 11.38], [2.05, 0.07, 12.57], [2.05, 8.86, 12.57], [4.11, 14.8, 13.76], [4.11, 12.02, 13.76], [4.11, 6.99, 13.76], [4.11, 1.95, 13.76], [2.05, 3.08, 14.95], [2.05, 5.86, 14.95], [2.05, 10.89, 14.95], [2.05, 15.93, 14.95], [0.0, 0.0, 16.13], [0.0, 8.94, 16.13], [2.05, 14.8, 17.32], [2.05, 12.02, 17.32], [2.05, 6.99, 17.32], [2.05, 1.95, 17.32], [0.0, 3.08, 18.51], [0.0, 5.86, 18.51], [0.0, 10.89, 18.51], [0.0, 15.93, 18.51], [2.05, 0.0, 19.69], [2.05, 8.94, 19.69], [4.11, 14.8, 20.88], [4.11, 12.02, 20.88], [4.11, 6.99, 20.88], [4.11, 1.95, 20.88], [2.05, 3.08, 22.06], [2.05, 5.86, 22.06], [2.05, 10.89, 22.06], [2.05, 15.93, 22.06], [0.0, 0.0, 23.25], [0.0, 8.94, 23.25], [2.05, 14.8, 24.44], [2.05, 12.02, 24.44], [2.05, 6.99, 24.44], [2.05, 1.95, 24.44], [0.0, 3.08, 25.62], [0.0, 5.86, 25.62], [0.0, 10.89, 25.62], [0.0, 15.93, 25.62], [2.07, 17.84, 26.86], [2.08, 8.99, 26.85], [4.09, 14.83, 28.06], [4.1, 11.99, 28.06], [4.14, 6.99, 28.02], [4.13, 1.95, 28.02], [1.98, 3.07, 29.0], [2.0, 5.84, 28.99], [2.05, 10.93, 29.19], [2.04, 15.89, 29.2], [8.2, 17.66, 30.41], [0.0, 9.15, 30.38], [2.03, 7.08, 31.28], [1.96, 1.86, 31.3], [0.07, 3.08, 32.54], [0.09, 5.85, 32.32], [4.11, 14.8, 7.16], [4.11, 12.04, 7.18], [6.16, 10.72, 7.83], [6.16, 16.11, 7.81], [4.11, 0.21, 9.06], [4.11, 8.73, 9.06], [6.16, 14.82, 10.24], [6.16, 12.02, 10.25], [6.16, 7.0, 10.19], [6.16, 1.94, 10.19], [4.11, 3.09, 11.31], [4.11, 5.86, 11.31], [4.1, 10.88, 11.38], [4.11, 15.95, 11.38], [6.16, 0.07, 12.57], [6.16, 8.86, 12.57], [8.22, 14.8, 13.76], [8.22, 12.02, 13.76], [8.22, 6.99, 13.76], [8.22, 1.95, 13.76], [6.16, 3.08, 14.95], [6.16, 5.86, 14.95], [6.16, 10.89, 14.95], [6.16, 15.93, 14.95], [4.11, 0.0, 16.13], [4.11, 8.94, 16.13], [6.16, 14.8, 17.32], [6.16, 12.02, 17.32], [6.16, 6.99, 17.32], [6.16, 1.95, 17.32], [4.11, 3.08, 18.51], [4.11, 5.86, 18.51], [4.11, 10.89, 18.51], [4.11, 15.93, 18.51], [6.16, 0.0, 19.69], [6.16, 8.94, 19.69], [8.22, 14.8, 20.88], [8.22, 12.02, 20.88], [8.22, 6.99, 20.88], [8.22, 1.95, 20.88], [6.16, 3.08, 22.06], [6.16, 5.86, 22.06], [6.16, 10.89, 22.06], [6.16, 15.93, 22.06], [4.11, 0.0, 23.25], [4.11, 8.94, 23.25], [6.16, 14.8, 24.44], [6.16, 12.02, 24.44], [6.16, 6.99, 24.44], [6.16, 1.95, 24.44], [4.11, 3.08, 25.62], [4.11, 5.86, 25.62], [4.11, 10.89, 25.62], [4.11, 15.93, 25.62], [6.13, 17.82, 26.85], [6.14, 9.0, 26.85], [8.2, 14.83, 28.06], [8.2, 11.99, 28.06], [8.19, 7.06, 27.94], [8.18, 1.87, 27.94], [6.22, 3.04, 29.2], [6.23, 5.89, 29.18], [6.15, 10.92, 29.21], [6.14, 15.89, 29.22], [4.06, 17.53, 30.64], [4.07, 9.29, 30.65], [6.24, 7.2, 31.61], [6.22, 1.78, 31.62], [4.07, 3.1, 31.81], [4.13, 5.82, 31.87], [7.5, 8.55, 56.87], [1.29, 6.35, 54.91], [5.79, 10.24, 55.44], [3.98, 8.62, 53.89], [7.84, 8.59, 52.82], [5.42, 6.33, 51.29], [1.31, 6.91, 51.32], [2.95, 8.56, 49.74], [7.09, 8.58, 48.95], [1.31, 6.36, 47.39], [5.42, 10.26, 47.4], [3.78, 8.6, 45.84], [7.86, 8.59, 45.05], [5.42, 6.33, 43.48], [1.31, 6.91, 43.51], [2.95, 8.56, 41.93], [7.09, 8.58, 41.14], [1.31, 6.36, 39.58], [5.42, 10.26, 39.6], [3.75, 8.62, 38.09], [8.11, 8.63, 36.98], [5.52, 6.52, 35.97], [1.61, 6.92, 35.41], [3.33, 8.85, 34.15], [7.5, 13.02, 56.87], [1.29, 10.82, 54.91], [5.79, 14.71, 55.44], [3.98, 13.09, 53.89], [7.84, 13.06, 52.82], [5.42, 10.8, 51.29], [1.31, 11.38, 51.32], [2.95, 13.03, 49.74], [7.09, 13.05, 48.95], [1.31, 10.83, 47.39], [5.42, 14.73, 47.4], [3.78, 13.07, 45.84], [7.86, 13.06, 45.05], [5.42, 10.8, 43.48], [1.31, 11.38, 43.51], [2.95, 13.03, 41.93], [7.09, 13.05, 41.14], [1.31, 10.83, 39.58], [5.42, 14.73, 39.6], [3.73, 13.06, 38.11], [8.13, 13.02, 36.96], [5.43, 10.89, 36.03], [1.72, 11.3, 35.45], [3.39, 12.97, 33.95], [7.5, 17.49, 56.87], [1.29, 15.29, 54.91], [5.79, 1.3, 55.44], [3.98, 17.56, 53.89], [7.84, 17.53, 52.82], [5.42, 15.27, 51.29], [1.31, 15.85, 51.32], [2.95, 17.5, 49.74], [7.09, 17.52, 48.95], [1.31, 15.3, 47.39], [5.42, 1.32, 47.4], [3.78, 17.54, 45.84], [7.86, 17.53, 45.05], [5.42, 15.27, 43.48], [1.31, 15.85, 43.51], [2.95, 17.5, 41.93], [7.09, 17.52, 41.14], [1.31, 15.3, 39.58], [5.42, 1.32, 39.6], [3.74, 17.58, 38.04], [8.01, 17.18, 37.15], [5.34, 15.21, 35.96], [1.61, 15.73, 35.44], [3.41, 17.41, 34.03], [7.5, 4.08, 56.87], [1.29, 1.88, 54.91], [5.79, 5.77, 55.44], [3.98, 4.15, 53.89], [7.84, 4.12, 52.82], [5.42, 1.86, 51.29], [1.31, 2.44, 51.32], [2.95, 4.09, 49.74], [7.09, 4.11, 48.95], [1.31, 1.89, 47.39], [5.42, 5.79, 47.4], [3.78, 4.13, 45.84], [7.86, 4.12, 45.05], [5.42, 1.86, 43.48], [1.31, 2.44, 43.51], [2.95, 4.09, 41.93], [7.09, 4.11, 41.14], [1.31, 1.89, 39.58], [5.42, 5.79, 39.6], [3.77, 4.18, 38.01], [8.0, 4.21, 36.9], [5.5, 1.82, 35.84], [0.7, 2.24, 35.2], [3.59, 4.4, 34.4]], "largest_force_eV_per_A": 0.044}, "notes_on_the_results": {"warnings": ["Alone, the slab of SrIn₂P₂ has states deep in its gap, as a face that isn't fully reconstructed does. Its bare levels, the dipole and the work may therefore be far from a real surface's, and so may the line-up where the crystals hardly bond.", "In r²SCAN's narrower gaps the two crystals' bands overlap, so charge that passes between them may make the offsets too small."]}, "run_times": ["structure search with the learned potential PET-MAD and D3 (236 atoms): 337 s on 16 vCPUs (AMD EPYC).", "r²SCAN+rVV10 potentials and edges of a bulk crystal in our DFT code, 2 runs (8 to 10 atoms): 6 to 7 s each on 16 vCPUs (AMD EPYC, Intel Xeon).", "HSE06 band edges of a bulk crystal in our DFT code, 2 runs (8 to 10 atoms): 7 to 32 s each on 16 vCPUs (AMD EPYC, Intel Xeon).", "r²SCAN+rVV10 relaxation of a slab in our DFT code, 3 runs (96 to 236 atoms): 87 to 1,267 s each on 16 vCPUs (AMD EPYC).", "r²SCAN+rVV10 single point of a slab in our DFT code (236 atoms): 904 s on 60 vCPUs (Intel Xeon).", "r²SCAN+rVV10 single point of a slab in our DFT code, 2 runs (96 to 140 atoms): 83 to 129 s each on 16 vCPUs (AMD EPYC)."]}